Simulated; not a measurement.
{"series": "Adsorption of the methylaluminium chlorides on α-cristobalite SiO₂(101) with 4.9 NH₂ per nm², beyond DFT", "what_changes": "the number of Cl", "about": "These values are gathered from the members' own records, and the series may have further members that aren't given here. A pair of members is compared in the methods that have both. The methods disagree on it if two put it in opposite orders, each by more than any stated margin, and it's otherwise too close to tell if one is within that margin. Signs are counted likewise. A percentage is null where the mean size is within the margin. Agreement between methods doesn't show that they're right.", "quantities": [{"quantity": "adsorption energy, in eV", "methods_and_checks": ["Plane-wave PAW DFT, with one adsorbate in a periodic slab's cell. A learned potential proposed the poses, r²SCAN+rVV10 relaxed the best, and the other functionals took its lowest structure, which they relaxed again on metals and left as it was elsewhere, so another form may be lower in them. Each value is for the lowest structure found in which the adsorbate stays whole, counted from the clean slab and the free adsorbate, and is negative for binding. A member that reacted in every start, or in effect in its lowest structure, is missing. Reactions weren't searched for and no barrier was calculated, so a member with no remark on a lower product may be only metastable too. Members can also differ in their cell, as each one's coverage shows, and unlike surfaces in their slab's thickness and in how fully they're ended. The methods beyond DFT are single points on r²SCAN+rVV10's structures. The RPA takes the whole slab and PBEsol's orbitals, and rSE adds renormalised single excitations. A CCSD(T)-corrected value is RPA+rSE's on the slab, or failing that r²SCAN+rVV10's, plus CCSD(T)'s difference from it on a capped cluster."], "members": [{"member": "AlMe3", "note": "0.6 per nm²; Al bonded to the surface's N at 2.04 Å; counted from a metastable form of the clean slab; counted from the monomer, though its vapour can be largely dimers; in r²SCAN+rVV10 its class is unchecked against measurements; in CCSD(T) its class is unchecked against measurements", "CCSD(T)-corrected": -1.45, "RPA+rSE": -1.47, "RPA": -1.35, "r²SCAN+rVV10": -1.53, "rev-vdW-DF2": -1.36, "RPBE-D3": -1.38, "HSE06-D3": -1.58, "ωB97M-V": -1.49}, {"member": "AlMe2Cl", "note": "0.6 per nm²; Al bonded to the surface's N at 2.00 Å, hydrogen-bonded; counted from a metastable form of the clean slab; counted from the monomer, though its vapour can be largely dimers; in r²SCAN+rVV10 its class is unchecked against measurements; in CCSD(T) its class is unchecked against measurements", "CCSD(T)-corrected": -1.72, "RPA+rSE": -1.72, "RPA": -1.62, "r²SCAN+rVV10": -1.8, "rev-vdW-DF2": -1.62, "RPBE-D3": -1.62, "HSE06-D3": -1.86, "ωB97M-V": -1.76}, {"member": "AlCl3", "note": "0.6 per nm²; Al bonded to the surface's N at 1.94 Å; counted from a metastable form of the clean slab; counted from the monomer, though its vapour can be largely dimers; in r²SCAN+rVV10 its class is unchecked against measurements; in CCSD(T) its class is unchecked against measurements", "CCSD(T)-corrected": -2.25, "RPA+rSE": -2.24, "RPA": -2.15, "r²SCAN+rVV10": -2.33, "rev-vdW-DF2": -2.15, "RPBE-D3": -2.15, "HSE06-D3": -2.44, "ωB97M-V": -2.3}], "agreement": {"margin": 0.05, "all methods": {"on_each_member's_sign": {"agree": 3, "disagree": 0}, "on_each_pair's_order": {"agree": 3, "disagree": 0}}, "RPA+rSE against CCSD(T)-corrected": {"on_each_member's_sign": {"agree": 3, "disagree": 0}, "on_each_pair's_order": {"agree": 3, "disagree": 0}, "mean_difference": -0.00333, "mean_absolute_difference_as_percent_of_the_mean_size": 0.6, "mean_absolute_difference_in_changes_between_members_as_percent_of_their_mean_size": 3.7}, "RPA against CCSD(T)-corrected": {"on_each_member's_sign": {"agree": 3, "disagree": 0}, "on_each_pair's_order": {"agree": 3, "disagree": 0}, "mean_difference": 0.1, "mean_absolute_difference_as_percent_of_the_mean_size": 5.5, "mean_absolute_difference_in_changes_between_members_as_percent_of_their_mean_size": 0.0}, "r²SCAN+rVV10 against CCSD(T)-corrected": {"on_each_member's_sign": {"agree": 3, "disagree": 0}, "on_each_pair's_order": {"agree": 3, "disagree": 0}, "mean_difference": -0.08, "mean_absolute_difference_as_percent_of_the_mean_size": 4.4, "mean_absolute_difference_in_changes_between_members_as_percent_of_their_mean_size": 0.0}, "rev-vdW-DF2 against CCSD(T)-corrected": {"on_each_member's_sign": {"agree": 3, "disagree": 0}, "on_each_pair's_order": {"agree": 3, "disagree": 0}, "mean_difference": 0.0967, "mean_absolute_difference_as_percent_of_the_mean_size": 5.4, "mean_absolute_difference_in_changes_between_members_as_percent_of_their_mean_size": 1.3}, "RPBE-D3 against CCSD(T)-corrected": {"on_each_member's_sign": {"agree": 3, "disagree": 0}, "on_each_pair's_order": {"agree": 3, "disagree": 0}, "mean_difference": 0.09, "mean_absolute_difference_as_percent_of_the_mean_size": 5.0, "mean_absolute_difference_in_changes_between_members_as_percent_of_their_mean_size": 3.8}, "HSE06-D3 against CCSD(T)-corrected": {"on_each_member's_sign": {"agree": 3, "disagree": 0}, "on_each_pair's_order": {"agree": 3, "disagree": 0}, "mean_difference": -0.153, "mean_absolute_difference_as_percent_of_the_mean_size": 8.5, "mean_absolute_difference_in_changes_between_members_as_percent_of_their_mean_size": 7.5}, "ωB97M-V against CCSD(T)-corrected": {"on_each_member's_sign": {"agree": 3, "disagree": 0}, "on_each_pair's_order": {"agree": 3, "disagree": 0}, "mean_difference": -0.0433, "mean_absolute_difference_as_percent_of_the_mean_size": 2.4, "mean_absolute_difference_in_changes_between_members_as_percent_of_their_mean_size": 1.2}}}]}